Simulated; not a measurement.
{"material": "Pmc2₁ AlInN₂(010) [wurtzite (10-10)] on Fm-3m LaN(100)", "family": "junctions of semiconductors and insulators", "design": {"substrate": "LaN", "film": "AlInN2", "fit": 1}, "method": "One abrupt interface between two stoichiometric slabs in vacuum, at 0 K, with the film strained to the substrate. Indices are on the axes of each space group's standard setting. Each crystal was relaxed beforehand in r²SCAN+rVV10 in VASP. The learned potential PET-MAD ranked its faces and endings, and with D3 chose the arrangement, and but for magnetic metals and some other magnets set the film's thinning and inner displacements and each slab's far face, which DFT holds as they are. r²SCAN+rVV10 in our DFT code (PAW, 480 eV, dipole correction) relaxed up to 6 Å on each side of the interface, and the same atoms of each slab alone, for up to three pairs of endings. The values are those of the pair with the highest work of separation less the cost of its two cuts, which is the potential's less what the bare slabs gain in DFT. Band edges are those of the unstrained bulk crystals in HSE06, plus any spin–orbit shift from r²SCAN in VASP, lined up by the atoms' potentials in each slab's middle, and followed to the interface along any field there.", "check_against_measurements": {"summary": "The valence offsets were compared with published measurements on 103 pairs, whatever face was measured, and the conduction offsets on 40, many of them derived from measured gaps. They were 0.91 and 0.93 eV off (root mean square). Half of the valence offsets were within 0.38 eV, but 19 missed by over 1 eV, and the worst by 3.9 eV. Sorted afterwards, those with a face that is said to be made neutral by a partly filled plane, or with a warning of a field, did no better than predicting no change, and those with a gap of over 6 eV were about 1.2 eV off. The work and the dipole are unchecked. About a fifth of the library was added after this comparison: most of its magnets, ordered alloys and semimetals, every crystal of over 24 atoms, and those with Pr, Nd or a noble gas.", "properties": {"valence offset": {"bar": "missed, with a mean error in a change of 0.92 eV, against a bar of 0.35 and 1.76 for predicting no change", "least_change_taken_as_resolved": "0.95 eV"}, "conduction offset": {"bar": "missed, with a mean error in a change of 0.70 eV, against a bar of 0.35 and 1.42 for predicting no change", "least_change_taken_as_resolved": "0.95 eV"}}}, "known_limit": "Our DFT code often warns that a k-mesh, which is shifted off Γ, lacks the crystal's symmetry. For 107 bulk crystals with that warning, the HSE06 gaps were within 0.1 eV of VASP's. Its effect on the slabs is untested.", "warnings": ["Under this face, AlInN₂'s ordered cell has planes with unlike shares of In and Al, where a random alloy's are alike. So its bare levels and the values belong to this ordering and ending, and needn't be the alloy's.", "AlInN₂ is a small ordered cell, which stands for a crystal whose mixed atoms are usually disordered. Its gap and band edges may differ from a random one's by a few tenths of an eV.", "Nothing tests how far the two crystals would react in time, or whether this interface could be grown. Other faces, endings or oxygen contents can give very different values."], "substrate": {"formula": "LaN", "space_group": "Fm-3m", "lattice_lengths_A": [5.29, 5.29, 5.29], "face": "(100)", "cells_in_the_ending": 1, "outer_planes_before_relaxing": "LaN, LaN at 2.6 Å", "on_the_relaxed_bare_face": "each element's outermost atom lies at a depth of 0.0 Å for La and 0.2 Å for N", "hse06_gap_eV": 0.64, "r2scan_rvv10_gap_without_spin_orbit_coupling_eV": 0.13, "spin_orbit_coupling_included": true, "bare_ionisation_energy_eV": 3.43, "bare_electron_affinity_eV": 2.79}, "film": {"formula": "AlInN2", "space_group": "Pmc2_1", "lattice_lengths_A": [3.288, 5.762, 5.368], "face": "(010)", "cells_in_the_ending": 1, "outer_planes_before_relaxing": "InN, AlN at 1.0 Å, AlN at 2.7 Å", "on_the_relaxed_bare_face": "each element's outermost atom lies at a depth of 0.0 Å for N, 0.1 Å for In and 0.8 Å for Al", "note": "The lattice lengths are the unstrained crystal's, and the bare levels the strained film's.", "hse06_gap_eV": 2.51, "r2scan_rvv10_gap_without_spin_orbit_coupling_eV": 1.75, "spin_orbit_coupling_included": true, "bare_ionisation_energy_eV": 5.96, "bare_electron_affinity_eV": 3.44}, "fit": "5 cells of AlInN₂(010) on 6 of LaN(100), with [001] along [001], in 84.0 Å² and 268 atoms; the film is strained by −1.5% and −3.5% in the plane and +1.9% along its normal", "values": {"valence_offset_eV": -1.07, "conduction_offset_eV": 0.8, "work_of_separation_J_per_m2": 1.48, "shortest_distance_across_A": 2.24, "interface_dipole_eV": 1.45, "alignment": "straddling (type I), with the lower conduction edge in LaN and the higher valence edge in LaN"}, "standard_errors": {}, "definitions": {"valence_offset_eV": "The film's valence edge less the substrate's.", "conduction_offset_eV": "The film's conduction edge less the substrate's.", "work_of_separation_J_per_m2": "The energy to part the interface into two relaxed slabs, with the film still strained.", "shortest_distance_across_A": "The shortest distance between an atom of the substrate and one of the film.", "interface_dipole_eV": "How far joining raises the film's levels against the substrate's, from where a common vacuum level puts them."}, "search": ["the learned potential PET-MAD, with D3's dispersion, relaxed 32 placings, and has a work of separation of 1.48 J/m² for this one", "LaN ends, before relaxing and in one cell of its face, in LaN, LaN at 2.6 Å", "AlInN₂ ends, before relaxing and in one cell of its face, in InN, AlN at 1.0 Å, AlN at 2.7 Å", "AlInN₂'s indices are on its ordered cell's axes, and its (010) is the (10-10) face of its parent wurtzite"], "other_endings": [], "bonding": "shortest distance across 2.24 Å (In–N, the film's atom first); contacts within 1.17 times their covalent radii and 0.7 Å of both atoms' shortest: In–N 3.6 per nm² at 2.24–2.29 Å, N–La 4.8 per nm² at 2.46–2.76 Å, Al–La 1.2 per nm² at 3.19 Å, In–La 2.4 per nm² at 3.26–3.27 Å", "structure": {"cell_A": [[3.741, 3.741, 0.0], [-11.222, 11.222, 0.0], [0.0, 0.0, 60.48]], "symbols": "La N La N La N La N La N La N La N La N La N La N La N La N La N La N La N La N La N La N La N La N La N La N La N La N La N La N La N La N La N La N La N La N La N La N La N La N La N La N La N La N La N La N La N La N La N La N La N La N La N La N La N La N La N La N In N Al N N Al N In In N Al N N Al N In In N Al N N Al N In In N Al N N Al N In In N Al N N Al N In In N Al N N Al N In In N Al N N Al N In In N Al N N Al N In In N Al N N Al N In In N Al N N Al N In In N Al N N Al N In In N Al N N Al N In In N Al N N Al N In In N Al N N Al N In In N Al N N Al N In In N Al N N Al N In In N Al N N Al N In In N Al N N Al N In In N Al N N Al N In In N Al N N Al N In", "substrate_atoms": 108, "positions_from_the_learned_potential_A": [[-7.48, 7.48, 7.8], [-5.62, 9.34, 7.89], [-5.61, 9.35, 10.33], [-3.74, 11.22, 10.25], [-7.48, 7.48, 12.92], [-5.61, 9.35, 12.92], [-5.61, 9.35, 15.57], [-7.48, 7.48, 15.57], [-7.48, 7.48, 18.21], [-5.61, 9.35, 18.21], [-5.61, 9.35, 20.86], [-7.48, 7.48, 20.86], [-7.48, 7.48, 23.5], [-5.61, 9.35, 23.5], [-5.62, 9.37, 26.07], [-3.76, 11.22, 26.13], [-7.44, 7.5, 28.57], [-5.84, 9.16, 28.39], [-7.48, 11.22, 7.8], [-5.62, 13.08, 7.89], [-9.35, 9.35, 10.33], [-7.48, 11.22, 10.25], [-7.48, 11.22, 12.92], [-9.35, 9.35, 12.92], [-9.35, 9.35, 15.57], [-7.48, 11.22, 15.57], [-7.48, 11.22, 18.21], [-9.35, 9.35, 18.21], [-9.35, 9.35, 20.86], [-7.48, 11.22, 20.86], [-7.48, 11.22, 23.5], [-9.35, 9.35, 23.5], [-5.63, 13.07, 26.06], [-7.4, 11.32, 26.0], [-7.43, 11.15, 29.13], [-9.41, 9.45, 29.07], [-3.74, 3.74, 7.8], [-1.88, 5.6, 7.89], [-1.87, 5.61, 10.33], [-0.0, 7.48, 10.25], [-3.74, 3.74, 12.92], [-1.87, 5.61, 12.92], [-1.87, 5.61, 15.57], [-3.74, 3.74, 15.57], [-3.74, 3.74, 18.21], [-1.87, 5.61, 18.21], [-1.87, 5.61, 20.86], [-3.74, 3.74, 20.86], [-3.74, 3.74, 23.5], [-1.87, 5.61, 23.5], [-1.84, 5.6, 26.08], [0.01, 7.44, 26.15], [-3.71, 3.81, 28.59], [-2.27, 5.57, 28.38], [-3.74, 7.48, 7.8], [-1.88, 9.34, 7.89], [-5.61, 5.61, 10.33], [-3.74, 7.48, 10.25], [-3.74, 7.48, 12.92], [-1.87, 9.35, 12.92], [-5.61, 5.61, 15.57], [-3.74, 7.48, 15.57], [-3.74, 7.48, 18.21], [-5.61, 5.61, 18.21], [-5.61, 5.61, 20.86], [-3.74, 7.48, 20.86], [-3.74, 7.48, 23.5], [-5.61, 5.61, 23.5], [-1.89, 9.32, 26.06], [-3.67, 7.61, 25.99], [-3.78, 7.46, 28.83], [-1.91, 9.38, 28.88], [0.0, 0.0, 7.8], [-9.36, 13.08, 7.89], [-9.35, 13.09, 10.33], [3.74, 3.74, 10.25], [0.0, 0.0, 12.92], [1.87, 1.87, 12.92], [1.87, 1.87, 15.57], [0.0, 0.0, 15.57], [0.0, 0.0, 18.21], [1.87, 1.87, 18.21], [1.87, 1.87, 20.86], [-11.22, 11.22, 20.86], [0.0, 0.0, 23.5], [1.87, 1.87, 23.5], [-9.32, 13.1, 26.08], [-11.2, 11.22, 26.07], [-11.16, 11.25, 28.5], [1.64, 1.82, 28.42], [0.0, 3.74, 7.8], [1.86, 5.6, 7.89], [-1.87, 1.87, 10.33], [-0.0, 3.74, 10.25], [0.0, 3.74, 12.92], [-1.87, 1.87, 12.92], [-1.87, 1.87, 15.57], [0.0, 3.74, 15.57], [0.0, 3.74, 18.21], [-1.87, 1.87, 18.21], [-1.87, 1.87, 20.86], [0.0, 3.74, 20.86], [0.0, 3.74, 23.5], [-1.87, 1.87, 23.5], [1.86, 5.59, 26.07], [0.07, 3.83, 26.0], [0.07, 3.65, 29.05], [-1.76, 1.8, 29.01], [-1.78, 5.02, 52.53], [-3.22, 3.59, 52.68], [-0.92, 8.13, 51.82], [-2.23, 6.81, 51.56], [-4.11, 4.94, 50.06], [-2.8, 6.25, 49.84], [-1.31, 5.5, 48.96], [0.22, 7.03, 48.9], [-1.66, 5.15, 46.87], [-3.19, 3.62, 46.8], [-0.93, 8.13, 45.88], [-2.24, 6.82, 45.71], [-4.11, 4.95, 44.19], [-2.8, 6.26, 44.02], [-1.32, 5.49, 43.1], [0.2, 7.02, 43.02], [-1.66, 5.15, 41.0], [-3.19, 3.62, 40.92], [-0.93, 8.13, 40.01], [-2.24, 6.82, 39.84], [-4.11, 4.95, 38.31], [-2.8, 6.26, 38.14], [-1.32, 5.49, 37.23], [0.2, 7.02, 37.15], [-1.67, 5.16, 35.14], [-3.2, 3.63, 35.05], [-0.96, 8.16, 34.16], [-2.24, 6.81, 33.94], [-4.17, 4.99, 32.42], [-2.8, 6.26, 32.2], [-1.32, 5.41, 31.38], [0.1, 6.85, 31.74], [-4.02, 7.27, 52.53], [-5.46, 5.83, 52.68], [-3.17, 10.37, 51.82], [-4.48, 9.06, 51.56], [-6.35, 7.19, 50.06], [-5.04, 8.5, 49.84], [-3.55, 7.74, 48.96], [-2.03, 9.27, 48.9], [-3.91, 7.39, 46.87], [-5.43, 5.86, 46.8], [-3.17, 10.37, 45.88], [-4.49, 9.06, 45.71], [-6.36, 7.19, 44.19], [-5.04, 8.5, 44.02], [-3.56, 7.73, 43.1], [-2.04, 9.26, 43.02], [-3.91, 7.39, 41.0], [-5.43, 5.86, 40.92], [-3.17, 10.37, 40.01], [-4.49, 9.06, 39.84], [-6.36, 7.19, 38.31], [-5.04, 8.5, 38.14], [-3.56, 7.73, 37.23], [-2.04, 9.26, 37.15], [-3.9, 7.41, 35.12], [-5.42, 5.88, 35.07], [-3.15, 10.34, 34.16], [-4.49, 9.06, 33.94], [-6.31, 7.13, 32.41], [-5.04, 8.5, 32.2], [-3.58, 7.72, 31.29], [-2.05, 9.24, 31.11], [-6.27, 9.51, 52.53], [-7.71, 8.08, 52.68], [-5.41, 12.62, 51.82], [-6.72, 11.3, 51.56], [-8.6, 9.43, 50.06], [-7.29, 10.74, 49.84], [-5.8, 9.99, 48.96], [-4.27, 11.51, 48.9], [-6.15, 9.64, 46.87], [-7.68, 8.11, 46.8], [-5.41, 12.62, 45.88], [-6.73, 11.31, 45.71], [-8.6, 9.44, 44.19], [-7.29, 10.75, 44.02], [-5.81, 9.98, 43.1], [-4.28, 11.51, 43.02], [-6.15, 9.64, 41.0], [-7.68, 8.11, 40.92], [-5.41, 12.62, 40.01], [-6.73, 11.31, 39.84], [-8.6, 9.44, 38.31], [-7.29, 10.75, 38.14], [-5.81, 9.98, 37.23], [-4.28, 11.51, 37.15], [-6.14, 9.62, 35.14], [-7.66, 8.1, 35.05], [-5.44, 12.65, 34.25], [-6.72, 11.32, 34.05], [-8.63, 9.49, 32.57], [-7.3, 10.77, 32.37], [-5.89, 10.0, 31.37], [-4.43, 11.42, 31.71], [-8.51, 11.75, 52.53], [-9.95, 10.32, 52.68], [3.56, 3.64, 51.82], [2.26, 2.33, 51.56], [0.38, 0.45, 50.06], [1.69, 1.76, 49.84], [-8.04, 12.23, 48.96], [-6.52, 13.76, 48.9], [-8.4, 11.88, 46.87], [-9.92, 10.35, 46.8], [3.56, 3.64, 45.88], [2.25, 2.33, 45.71], [0.37, 0.46, 44.19], [1.69, 1.77, 44.02], [-8.05, 12.22, 43.1], [-6.53, 13.75, 43.02], [-8.4, 11.88, 41.0], [-9.92, 10.35, 40.92], [3.56, 3.64, 40.01], [2.25, 2.33, 39.84], [0.37, 0.46, 38.31], [1.69, 1.77, 38.14], [-8.05, 12.22, 37.23], [-6.53, 13.75, 37.15], [-8.42, 11.91, 35.14], [-9.96, 10.39, 35.06], [3.55, 3.63, 34.05], [2.23, 2.3, 33.9], [0.35, 0.42, 32.27], [1.7, 1.77, 32.13], [-8.02, 12.16, 31.32], [-6.46, 13.64, 31.22], [0.46, 2.78, 52.53], [-0.97, 1.34, 52.68], [1.32, 5.88, 51.82], [0.01, 4.57, 51.56], [-1.87, 2.7, 50.06], [-0.56, 4.01, 49.84], [0.93, 3.25, 48.96], [2.46, 4.78, 48.9], [0.58, 2.9, 46.87], [-0.94, 1.37, 46.8], [1.32, 5.88, 45.88], [0.0, 4.57, 45.71], [-1.87, 2.71, 44.19], [-0.55, 4.01, 44.02], [0.93, 3.25, 43.1], [2.45, 4.78, 43.02], [0.58, 2.9, 41.0], [-0.94, 1.37, 40.92], [1.32, 5.88, 40.01], [0.0, 4.57, 39.84], [-1.87, 2.71, 38.31], [-0.55, 4.01, 38.14], [0.93, 3.25, 37.23], [2.45, 4.78, 37.15], [0.61, 2.88, 35.13], [-0.9, 1.34, 35.06], [1.35, 5.85, 34.24], [0.01, 4.57, 34.03], [-1.81, 2.66, 32.55], [-0.53, 3.99, 32.34], [0.88, 3.27, 31.33], [2.36, 4.83, 31.19]], "relaxed_positions_A": [[-7.48, 7.48, 7.8], [-5.62, 9.34, 7.89], [-5.61, 9.35, 10.33], [-3.74, 11.22, 10.25], [-7.48, 7.48, 12.92], [-5.61, 9.35, 12.92], [-5.61, 9.35, 15.57], [-7.48, 7.48, 15.57], [-7.48, 7.48, 18.21], [-5.61, 9.35, 18.21], [-5.61, 9.35, 20.86], [-7.48, 7.48, 20.86], [-7.48, 7.48, 23.5], [-5.61, 9.35, 23.5], [-5.61, 9.36, 26.13], [-3.72, 11.18, 26.22], [-7.43, 7.48, 28.63], [-5.9, 9.15, 28.47], [-7.48, 11.22, 7.8], [-5.62, 13.08, 7.89], [-9.35, 9.35, 10.33], [-7.48, 11.22, 10.25], [-7.48, 11.22, 12.92], [-9.35, 9.35, 12.92], [-9.35, 9.35, 15.57], [-7.48, 11.22, 15.57], [-7.48, 11.22, 18.21], [-9.35, 9.35, 18.21], [-9.35, 9.35, 20.86], [-7.48, 11.22, 20.86], [-7.48, 11.22, 23.5], [-9.35, 9.35, 23.5], [-5.62, 13.06, 26.1], [-7.31, 11.4, 25.99], [-7.33, 11.05, 29.37], [-9.31, 9.43, 29.37], [-3.74, 3.74, 7.8], [-1.88, 5.6, 7.89], [-1.87, 5.61, 10.33], [-0.0, 7.48, 10.25], [-3.74, 3.74, 12.92], [-1.87, 5.61, 12.92], [-1.87, 5.61, 15.57], [-3.74, 3.74, 15.57], [-3.74, 3.74, 18.21], [-1.87, 5.61, 18.21], [-1.87, 5.61, 20.86], [-3.74, 3.74, 20.86], [-3.74, 3.74, 23.5], [-1.87, 5.61, 23.5], [-1.84, 5.6, 26.15], [0.04, 7.4, 26.28], [-3.69, 3.8, 28.68], [-2.36, 5.6, 28.43], [-3.74, 7.48, 7.8], [-1.88, 9.34, 7.89], [-5.61, 5.61, 10.33], [-3.74, 7.48, 10.25], [-3.74, 7.48, 12.92], [-1.87, 9.35, 12.92], [-5.61, 5.61, 15.57], [-3.74, 7.48, 15.57], [-3.74, 7.48, 18.21], [-5.61, 5.61, 18.21], [-5.61, 5.61, 20.86], [-3.74, 7.48, 20.86], [-3.74, 7.48, 23.5], [-5.61, 5.61, 23.5], [-1.89, 9.32, 26.13], [-3.6, 7.7, 26.02], [-3.77, 7.46, 28.97], [-1.89, 9.41, 29.03], [0.0, 0.0, 7.8], [-9.36, 13.08, 7.89], [-9.35, 13.09, 10.33], [3.74, 3.74, 10.25], [0.0, 0.0, 12.92], [1.87, 1.87, 12.92], [1.87, 1.87, 15.57], [0.0, 0.0, 15.57], [0.0, 0.0, 18.21], [1.87, 1.87, 18.21], [1.87, 1.87, 20.86], [-11.22, 11.22, 20.86], [0.0, 0.0, 23.5], [1.87, 1.87, 23.5], [-9.31, 13.09, 26.15], [-11.15, 11.18, 26.18], [-11.12, 11.25, 28.62], [1.51, 1.87, 28.48], [0.0, 3.74, 7.8], [1.86, 5.6, 7.89], [-1.87, 1.87, 10.33], [-0.0, 3.74, 10.25], [0.0, 3.74, 12.92], [-1.87, 1.87, 12.92], [-1.87, 1.87, 15.57], [0.0, 3.74, 15.57], [0.0, 3.74, 18.21], [-1.87, 1.87, 18.21], [-1.87, 1.87, 20.86], [0.0, 3.74, 20.86], [0.0, 3.74, 23.5], [-1.87, 1.87, 23.5], [1.86, 5.57, 26.14], [0.14, 3.93, 26.0], [0.08, 3.64, 29.19], [-1.71, 1.79, 29.19], [-1.8, 5.05, 52.71], [-3.24, 3.61, 52.85], [-0.94, 8.15, 52.0], [-2.25, 6.84, 51.73], [-4.13, 4.97, 50.24], [-2.82, 6.28, 50.01], [-1.33, 5.52, 49.13], [0.2, 7.05, 49.07], [-1.68, 5.17, 47.05], [-3.21, 3.64, 46.97], [-0.94, 8.15, 46.05], [-2.26, 6.84, 45.88], [-4.13, 4.98, 44.36], [-2.81, 6.28, 44.19], [-1.34, 5.52, 43.27], [0.19, 7.05, 43.2], [-1.68, 5.17, 41.17], [-3.21, 3.64, 41.1], [-0.94, 8.15, 40.18], [-2.26, 6.84, 40.01], [-4.13, 4.98, 38.49], [-2.81, 6.28, 38.32], [-1.34, 5.52, 37.4], [0.19, 7.05, 37.32], [-1.69, 5.19, 35.3], [-3.22, 3.66, 35.22], [-0.98, 8.18, 34.32], [-2.26, 6.84, 34.1], [-4.19, 5.02, 32.59], [-2.83, 6.29, 32.36], [-1.35, 5.44, 31.53], [0.07, 6.88, 31.89], [-4.04, 7.29, 52.71], [-5.48, 5.86, 52.85], [-3.19, 10.4, 52.0], [-4.5, 9.08, 51.73], [-6.37, 7.21, 50.24], [-5.06, 8.52, 50.01], [-3.57, 7.77, 49.13], [-2.05, 9.3, 49.07], [-3.93, 7.42, 47.05], [-5.45, 5.89, 46.97], [-3.19, 10.4, 46.05], [-4.5, 9.09, 45.88], [-6.38, 7.22, 44.36], [-5.06, 8.53, 44.19], [-3.58, 7.76, 43.27], [-2.06, 9.29, 43.2], [-3.93, 7.42, 41.17], [-5.45, 5.89, 41.1], [-3.19, 10.4, 40.18], [-4.5, 9.09, 40.01], [-6.38, 7.22, 38.49], [-5.06, 8.53, 38.32], [-3.58, 7.76, 37.4], [-2.06, 9.29, 37.32], [-3.92, 7.43, 35.28], [-5.45, 5.91, 35.23], [-3.18, 10.38, 34.3], [-4.51, 9.09, 34.09], [-6.35, 7.18, 32.55], [-5.06, 8.54, 32.34], [-3.6, 7.75, 31.44], [-2.07, 9.28, 31.26], [-6.29, 9.54, 52.71], [-7.73, 8.1, 52.85], [-5.43, 12.64, 52.0], [-6.74, 11.33, 51.73], [-8.62, 9.46, 50.24], [-7.31, 10.77, 50.01], [-5.82, 10.01, 49.13], [-4.29, 11.54, 49.07], [-6.17, 9.66, 47.05], [-7.7, 8.13, 46.97], [-5.43, 12.64, 46.05], [-6.75, 11.33, 45.88], [-8.62, 9.46, 44.36], [-7.3, 10.77, 44.19], [-5.83, 10.0, 43.27], [-4.3, 11.53, 43.2], [-6.17, 9.66, 41.17], [-7.7, 8.13, 41.1], [-5.43, 12.64, 40.18], [-6.75, 11.33, 40.01], [-8.62, 9.46, 38.49], [-7.3, 10.77, 38.32], [-5.83, 10.0, 37.4], [-4.3, 11.53, 37.32], [-6.15, 9.64, 35.31], [-7.68, 8.12, 35.23], [-5.45, 12.67, 34.42], [-6.73, 11.35, 34.23], [-8.63, 9.52, 32.76], [-7.32, 10.81, 32.55], [-5.92, 10.04, 31.53], [-4.46, 11.49, 31.79], [-8.53, 11.78, 52.71], [-9.97, 10.35, 52.85], [3.55, 3.66, 52.0], [2.24, 2.35, 51.73], [0.36, 0.48, 50.24], [1.67, 1.79, 50.01], [-8.06, 12.26, 49.13], [-6.54, 13.78, 49.07], [-8.42, 11.91, 47.05], [-9.94, 10.38, 46.97], [3.54, 3.67, 46.05], [2.23, 2.36, 45.88], [0.36, 0.49, 44.36], [1.67, 1.8, 44.19], [-8.07, 12.25, 43.27], [-6.55, 13.78, 43.2], [-8.42, 11.91, 41.17], [-9.94, 10.38, 41.1], [3.54, 3.67, 40.18], [2.23, 2.36, 40.01], [0.36, 0.49, 38.49], [1.67, 1.8, 38.32], [-8.07, 12.25, 37.4], [-6.55, 13.78, 37.32], [-8.44, 11.94, 35.31], [-9.97, 10.42, 35.23], [3.53, 3.66, 34.22], [2.22, 2.34, 34.07], [0.33, 0.46, 32.45], [1.69, 1.8, 32.3], [-8.03, 12.19, 31.51], [-6.47, 13.68, 31.41], [0.45, 2.8, 52.71], [-0.99, 1.37, 52.85], [1.3, 5.91, 52.0], [-0.01, 4.6, 51.73], [-1.88, 2.72, 50.24], [-0.57, 4.03, 50.01], [0.92, 3.28, 49.13], [2.44, 4.81, 49.07], [0.56, 2.93, 47.05], [-0.96, 1.4, 46.97], [1.3, 5.91, 46.05], [-0.02, 4.6, 45.88], [-1.89, 2.73, 44.36], [-0.57, 4.04, 44.19], [0.91, 3.27, 43.27], [2.43, 4.8, 43.2], [0.56, 2.93, 41.17], [-0.96, 1.4, 41.1], [1.3, 5.91, 40.18], [-0.02, 4.6, 40.01], [-1.89, 2.73, 38.49], [-0.57, 4.04, 38.32], [0.91, 3.27, 37.4], [2.43, 4.8, 37.32], [0.59, 2.91, 35.29], [-0.93, 1.37, 35.23], [1.33, 5.88, 34.39], [-0.0, 4.61, 34.19], [-1.83, 2.7, 32.71], [-0.55, 4.02, 32.48], [0.87, 3.3, 31.5], [2.36, 4.87, 31.34]], "largest_force_eV_per_A": 0.059}, "run_times": ["structure search with the learned potential PET-MAD and D3 (268 atoms): 526 s on 16 vCPUs (AMD EPYC).", "r²SCAN+rVV10 potentials and edges of a bulk crystal in our DFT code, 2 runs (2 to 8 atoms): 3 to 5 s each on 16 vCPUs (AMD EPYC).", "HSE06 band edges of a bulk crystal in our DFT code, 2 runs (2 to 8 atoms): 4 to 9 s each on 16 vCPUs (AMD EPYC).", "r²SCAN+rVV10 relaxation of a slab in our DFT code, 3 runs (108 to 268 atoms): 218 to 2,488 s each on 16 vCPUs (AMD EPYC).", "r²SCAN+rVV10 single point of a slab in our DFT code, 3 runs (108 to 268 atoms): 89 to 483 s each on 16 vCPUs (AMD EPYC)."]}